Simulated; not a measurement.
{"formula": "Ba7Zr(BO3)6", "space_group": "R-3", "property": "surface energy and band edges", "of": {"face": "(0 2 -2 1)", "terminations": ["half a plane of O, with 2 Ba at 0.33 Å beneath it as cut", "half a plane of O, with B at 0.29 Å beneath it as cut"]}, "method": {"name": "r²SCAN on a slab", "program": "dft"}, "notes": ["The cut leaves half of one plane on each side, and a face that ends in a whole plane can have very different values.", "The cut breaks 19.3 Ba–O (2.61 to 3.21 Å) and 2.0 Zr–O (2.10 Å) bonds per nm², for the two new faces together.", "The slab's two sides differ, so its energy and stress are their means, and any pair of numbers is in the order of the terminations.", "The slab is bare and stoichiometric. A learned potential (PET-OMat) chose its cut.", "The remaining notes are on the crystal's structure and ground state.", "The gap in r²SCAN is typically 20 to 30% too narrow, by our tests."], "caution": "Some of these results are doubtful; see the notes after them.", "values": {"mean_surface_energy_J_per_m2": null, "ionisation_energy_eV": null, "electron_affinity_eV": null}, "structure": {"cell": {"a": 13.146, "c": 9.697}, "sites": [["Ba", "3a", 0, 0, 0], ["Ba", "18f", 0.0396, 0.4667, 0.309], ["Zr", "3b", 0, 0, 0.5], ["B", "18f", 0.0583, 0.1952, 0.248], ["O", "18f", -0.0032, 0.7459, 0.7961], ["O", "18f", 0.0382, 0.1495, 0.3839], ["O", "18f", 0.0443, 0.8656, 0.1677]], "relaxed_in": "r²SCAN", "starting_structure": "a guess, made by putting other elements into another crystal's structure, and relaxing or resizing it with learned potentials", "slab": {"atoms": 160, "thickness_A": 24.5, "surface_cell": {"a": 9.97, "b": 9.97, "gamma": 97.5}}}, "ground_state": {"method": "r²SCAN", "program": "dft", "energy_above_hull_meV_per_atom": 0, "magnetic_order": "none"}, "notes_on_the_results": {"notes": ["As cut, the slab has an electric field inside, from a polar cut or from charge that passes between its sides, and it wasn't relaxed. Another termination of this face needn't have one. Such a field tilts a slab's levels, and makes its energy depend on its thickness. So its figures are unreliable, and none is given as a value."], "on_the_method": {"known_error": "None applies, since it gives no value."}}, "run_times": {"this_property": ["The learned potential PET-OMat, first guess at the structure, which DFT may not use (32 atoms): 9 s on 4 vCPUs (AMD EPYC).", "The learned potential PET-OMat, screening and relaxations of candidate slabs, 4 runs: from 3.7 min (at most 128 atoms, 1 face) to 27 min (at most 128 atoms, 13 faces) on 16 vCPUs (AMD EPYC), summing to 48 min.", "r²SCAN single point, 13 runs: from 17 s (64 atoms, 4 k-points, cell with vacuum) to 13 min (160 atoms, 36 k-points, cell with vacuum) on 16 vCPUs, summing to 31 min.", "r²SCAN single point, 3 runs (32 atoms): from 31 s (36 k-points) to 41 s (45 k-points) on 4 vCPUs, summing to 1.8 min.", "r²SCAN relaxation in a fixed cell, 6 runs (4 k-points, cell with vacuum): from 36 s (64 atoms, 12 steps) to 6.1 min (160 atoms, 23 steps) on 16 vCPUs, summing to 12 min.", "r²SCAN single point with band energies, 3 runs (9 k-points, cell with vacuum): from 97 s (96 atoms, bands at 17 k-points) to 5.5 min (160 atoms, bands at 14 k-points) on 16 vCPUs, summing to 9.1 min.", "r²SCAN single point with band energies (32 atoms, 3×3×3 k-mesh, bands at 1 k-point): 13 s on 4 vCPUs (Intel Xeon).", "HSE06 single point with band energies (32 atoms, 3×3×3 k-mesh, bands at 1 k-point): 28 s on 16 vCPUs (AMD EPYC).", "HSE06 single point, 2 runs (64 atoms, 4 k-points, cell with vacuum): 67 to 80 s each on 16 vCPUs (AMD EPYC).", "Together these used 28 vCPU-hours.", "These runs were for 4 cuts of its faces together."]}}